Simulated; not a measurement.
{"formula": "RbAuI6", "space_group": "P-1", "property": "orbital make-up of the electronic states", "method": {"name": "r²SCAN+rVV10, with Löwdin's projections of the states", "program": "our DFT code", "known_error": "In our tests on 61 crystals, our DFT code and VASP agreed within 0.05 eV on a centre and 1 point on a share nine times in ten, but another choice of orbitals often changes a share by 10 to 60% of itself, and typically moves a centre by 0.1 eV, or by 0.3 for an early metal's d and 0.7 for a metal's p."}, "notes": ["Our DFT code projects the states on free atoms' orbitals, made orthogonal by Löwdin's method, and our own script averages over energy, so counts and shares are approximate.", "A shell's centre is the mean energy of the middle 80% of its filled states, over all its element's atoms, and its marks are the means around their 10% and 90% points. Its count includes its share of the bonds, so a formally empty shell has one too.", "Energies are from the valence-band top, and states are counted down to −12 eV, or −17 for Rb 4p and I 5p. A shell may have gaps between its marks, so its centre is a mean and needn't be a level. Weight in a distant band can pull a mark far out, and the centre too.", "The shares of the highest filled and the lowest empty state are means over any states that are degenerate with them. Those within 0.3 eV can differ, since a flatter band nearby can outweigh that state.", "The rest of the states lies in shells that aren't named, such as most elements' outer s, or in no orbital, as between the atoms. Most metals' empty p shells aren't projected on, so their neighbours' counts and shares take in part of that weight.", "These states are calculated without spin–orbit coupling, which would split Au 5d, I 5p and Rb 4p."], "caution": "The crystal's structure or ground state is in some doubt; see the notes after the results.", "values": {"filled_shells": {"Rb 4p": {"electrons_per_atom": 6.0, "centre_eV": -10.29, "lower_mark_eV": -10.4, "upper_mark_eV": -10.2}, "Au 5d": {"electrons_per_atom": 9.4, "centre_eV": -4.28, "lower_mark_eV": -5.3, "upper_mark_eV": -2.4}, "I 5p": {"electrons_per_atom": 5.2, "centre_eV": -1.78, "lower_mark_eV": -4.3, "upper_mark_eV": -0.5}}, "shares_within_0.3_eV_of_the_valence_band_top_percent": {"I 5p": 98, "Au 5d": 1, "the rest": 1}, "shares_within_0.3_eV_of_the_conduction_band_bottom_percent": {"I 5p": 77, "Au 5d": 20, "the rest": 4}, "shares_of_the_highest_filled_state_percent": {"I 5p": 97, "Au 5d": 2, "the rest": 1}, "shares_of_the_lowest_empty_state_percent": {"I 5p": 75, "Au 5d": 20, "the rest": 4}}, "structure": {"cell": {"a": 6.009, "b": 7.524, "c": 7.687, "alpha": 98.57, "beta": 97.78, "gamma": 104.6}, "sites": [["Rb", "1a", 0, 0, 0], ["Au", "1f", 0.5, 0, 0.5], ["I", "2i", 0.2137, 0.5696, 0.1209], ["I", "2i", 0.2662, 0.2367, 0.6149], ["I", "2i", 0.3861, 0.8011, 0.7479]], "relaxed_in": "r²SCAN+rVV10", "starting_structure": "a guess, made by putting other elements into another crystal's structure, and relaxing or resizing it with learned potentials"}, "ground_state": {"method": "r²SCAN+rVV10", "program": "our DFT code", "energy_above_hull_meV_per_atom": 6, "magnetic_order": "none"}, "notes_on_the_results": {"notes": ["The highest energy at which Rb 4p holds most of the states is −10.17 eV, and the next band begins 4.70 eV above that.", "The remaining notes are on the crystal's structure and ground state.", "The crystal's relaxation moved far from the starting structure.", "Learned potentials relaxed some other structures of this formula and put them higher, and DFT didn't calculate them, so one may still be lower.", "In our tests on compounds of Rh, Ir, Pd, Pt or Au with oxygen or a halogen, so narrow a gap in r²SCAN+rVV10 was typically 45 to 65% narrower than HSE06's, which may itself be too wide."]}, "run_times": {"this_property": ["Our DFT code, r²SCAN+rVV10 single point with density of states (8 atoms, 80 k-points, 640-point k-mesh for the density of states): 60 s on 16 vCPUs (Intel Xeon)."]}}